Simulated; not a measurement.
{"formula": "Ba6La2Al4O15", "space_group": "P2/c", "property": "effective masses", "method": {"name": "r²SCAN without spin–orbit coupling or phonons, as the bare bands' conductivity masses, averaged over each edge's carriers at 300 K", "program": "The DFT code and BoltzTraP2 26.3.1", "known_error": "We have no test on bands as narrow as its holes', whose masses depend strongly on the functional, and whose real carriers often hop as small polarons, while in our tests the electrons' masses of 12 semiconductors were 8% off HSE06's."}, "notes": ["A carrier's mass is the harmonic mean over directions.", "The distance to the next band is the least at one k-point, among the states within 0.1 eV of the edge.", "A density-of-states mass gives the effective density of states at 300 K, and can lie under the conductivity mass where a band isn't parabolic.", "The remaining notes are on the crystal's structure and ground state.", "The gap in r²SCAN is typically 20 to 30% too narrow, by our tests."], "values": {"electron_mass_mₑ": 0.72, "electron_masses_by_direction_mₑ": {"at 2° from the normal to the bc plane": 0.53, "along b": 0.85, "at 2° from c": 0.9}, "electron_density_of_states_mass_mₑ": 0.68, "effective_density_of_conduction_states_at_300_K_per_cm3": 1.4e+19, "conduction_bottom_at": "Γ", "distance_to_the_next_conduction_band_eV": 0.05, "hole_mass_mₑ": 9.0, "hole_masses_by_direction_mₑ": {"along c": 4.5, "along a": 12, "along b": 32}, "hole_density_of_states_mass_mₑ": 6.7, "effective_density_of_valence_states_at_300_K_per_cm3": 4.3e+20, "valence_top_at": "Γ", "distance_to_the_next_valence_band_eV": 0.0}, "structure": {"cell": {"a": 8.005, "b": 5.995, "c": 18.671, "beta": 91.23}, "sites": [["Ba", "2e", 0, 0.2168, 0.25], ["Ba", "2f", 0.5, 0.1665, 0.25], ["Ba", "4g", 0.0338, 0.2536, 0.5929], ["Ba", "4g", 0.494, 0.2596, 0.5847], ["La", "4g", 0.246, 0.2472, 0.4104], ["Al", "4g", 0.2192, 0.2806, 0.765], ["Al", "4g", 0.2478, 0.2454, 0.0598], ["O", "2e", 0, 0.7071, 0.25], ["O", "4g", 0.0635, 0.266, 0.1109], ["O", "4g", 0.2354, 0.4717, 0.9976], ["O", "4g", 0.2379, 0.0071, 0.5102], ["O", "4g", 0.2481, 0.0773, 0.834], ["O", "4g", 0.2702, 0.4561, 0.3005], ["O", "4g", 0.303, 0.1833, 0.6859], ["O", "4g", 0.4536, 0.2599, 0.0968]], "relaxed_in": "r²SCAN", "starting_structure": "a guess, made by putting other elements into another crystal's structure, and relaxing or resizing it with learned potentials"}, "ground_state": {"method": "r²SCAN", "program": "dft", "energy_above_hull_meV_per_atom": 0, "magnetic_order": "none"}, "run_times": {"this_property": ["r²SCAN single point with band energies, 6 runs (54 atoms, 12 k-points): from 23 s (bands at 19 k-points) to 2.9 min (bands at 320 k-points) on 16 vCPUs (AMD EPYC), summing to 9.3 min.", "BoltzTraP2, band interpolation and Boltzmann transport (54 atoms, 23 bands, 240 irreducible k-points): 10 s on 4 vCPUs (Intel Xeon).", "Together these used 2.5 vCPU-hours."]}}